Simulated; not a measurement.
{"formula": "Ba5Pt2In", "space_group": "I4/mcm", "property": "Bader charges", "method": {"name": "r²SCAN, with Bader's analysis of the density", "program": "our DFT code", "known_error": "In our tests on over 100 crystals, our DFT code's and VASP's mean charges of an element differed by 0.01 e in the median, and by about 0.3 e at most, in perchlorates, where our DFT code's match a calculation with all the electrons."}, "notes": ["A Bader charge is not an oxidation state: in a salt it's usually smaller, and in an alloy it also counts how the atoms share the space.", "Our own script averages the atoms' charges, and gives any maximum of the density on a bond between two like atoms of a non-metal or metalloid to those atoms.", "The values leave out spin–orbit coupling."], "caution": "Some of these results are doubtful; see the notes after them.", "structure": {"cell": {"a": 8.632, "c": 16.147}, "sites": [["Ba", "4c", 0, 0, 0], ["Ba", "16l", 0.1714, 0.6714, 0.1326], ["Pt", "8h", 0.3794, 0.8794, 0], ["In", "4a", 0, 0, 0.25]], "relaxed_in": "r²SCAN", "starting_structure": "a guess, made by putting other elements into another crystal's structure, and relaxing or resizing it with learned potentials"}, "values": {"mean_charges_e": null}, "ground_state": {"method": "r²SCAN", "program": "our DFT code", "energy_above_hull_meV_per_atom": 17, "magnetic_order": "ferromagnetic"}, "notes_on_the_results": {"notes": ["A run for this analysis departs from the ground state's: a moment differs by 0.26 μB. So one of the two isn't converged, or they are in different states. For that reason its figures, which follow, don't count as the crystal's values.", "Bader charges, in e, as each element's mean: Ba +1.05, Pt −1.60 and In −2.03.", "The atoms' regions have mean volumes, in Å³, of: Ba 33.1, Pt 37.0 and In 61.1.", "The remaining notes are on the crystal's structure and ground state.", "DFT often gives a metal weak moments that the real one lacks, so this one's may not be real."]}, "run_times": {"this_property": ["Our DFT code, r²SCAN single point with Bader charges, 2 runs (16 atoms, 147 k-points, spin-polarised): 71 s to 1.7 min each on 16 vCPUs (Intel Xeon)."]}}